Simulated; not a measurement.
{"formula": "Cu2Th3S7", "space_group": "P6_3", "property": "orbital make-up of the electronic states", "method": {"name": "r²SCAN, with Löwdin's projections of the states", "program": "our DFT code", "known_error": "In our tests on 61 crystals, our DFT code and VASP agreed within 0.05 eV on a centre and 1 point on a share nine times in ten, but another choice of orbitals often changes a share by 10 to 60% of itself, and typically moves a centre by 0.1 eV, or by 0.3 for an early metal's d and 0.7 for a metal's p."}, "notes": ["Our DFT code projects the states on free atoms' orbitals, made orthogonal by Löwdin's method, and our own script averages over energy, so counts and shares are approximate.", "A shell's centre is the mean energy of the middle 80% of its filled states, over all its element's atoms, and its marks are the means around their 10% and 90% points. Its count includes its share of the bonds, so a formally empty shell has one too.", "Energies are from the valence-band top, and states are counted down to −12 eV, or −17 for Th 6d and S 3p. A shell may have gaps between its marks, so its centre is a mean and needn't be a level. Weight in a distant band can pull a mark far out, and the centre too.", "The shares of the highest filled and the lowest empty state are means over any states that are degenerate with them. Those within 0.3 eV can differ, since a flatter band nearby can outweigh that state.", "In reality the 5f states of Th are much changed by spin–orbit coupling and by correlation, which are left out, so their figures are only a rough guide.", "The rest of the states lies in shells that aren't named, such as most elements' outer s, or in no orbital, as between the atoms. Most metals' empty p shells aren't projected on, so their neighbours' counts and shares take in part of that weight.", "The d shell of Th is wide enough to take in part of the neighbours' states, so its weight in the filled states can be too high.", "The f shell of Th is empty in the free atom, so its count is mixed in from other states, and its weight in the filled states depends much on the projection.", "r²SCAN puts the empty f levels of Th too low, so their share of the lowest empty states can be too high.", "These states are calculated without spin–orbit coupling, which would split Th 5f and Th 6d.", "The remaining notes are on the crystal's structure and ground state.", "r²SCAN puts Cu's and Ag's filled d levels too high, so such a compound's gap is typically 0.6 to 1.1 eV too narrow, and can close."], "values": {"filled_shells": {"Cu 3d": {"electrons_per_atom": 9.6, "centre_eV": -2.17, "lower_mark_eV": -3.9, "upper_mark_eV": -0.7}, "Th 6d": {"electrons_per_atom": 2.3, "centre_eV": null, "lower_mark_eV": null, "upper_mark_eV": -1.5}, "Th 5f": {"electrons_per_atom": 0.6, "centre_eV": -2.03, "lower_mark_eV": -4.1, "upper_mark_eV": -0.5}, "S 3p": {"electrons_per_atom": 4.6, "centre_eV": -3.12, "lower_mark_eV": -4.9, "upper_mark_eV": -1.0}}, "shares_within_0.3_eV_of_the_valence_band_top_percent": {"S 3p": 55, "Cu 3d": 29, "Th 5f": 10, "Th 6d": 3, "the rest": 3}, "shares_within_0.3_eV_of_the_conduction_band_bottom_percent": {"Th 6d": 47, "Th 5f": 36, "S 3p": 6, "Cu 3d": 1, "the rest": 10}, "shares_of_the_highest_filled_state_percent": {"S 3p": 63, "Cu 3d": 22, "Th 5f": 12, "Th 6d": 1, "the rest": 3}, "shares_of_the_lowest_empty_state_percent": {"Th 6d": 53, "Th 5f": 30, "S 3p": 5, "Cu 3d": 1, "the rest": 11}}, "structure": {"cell": {"a": 9.995, "c": 5.825}, "sites": [["Cu", "2a", 0, 0, 0], ["Cu", "2b", "1/3", "2/3", 0.1411], ["Th", "6c", 0.149, 0.3812, 0.5247], ["S", "2b", "1/3", "2/3", 0.7495], ["S", "6c", 0.0867, 0.5727, 0.2716], ["S", "6c", 0.1026, 0.2548, 0.0095]], "relaxed_in": "r²SCAN", "starting_structure": "a guess, made by putting other elements into another crystal's structure, and relaxing or resizing it with learned potentials"}, "ground_state": {"method": "r²SCAN", "program": "our DFT code", "energy_above_hull_meV_per_atom": 0, "magnetic_order": "none"}, "notes_on_the_results": {"notes": ["Part of Th 6d lies far down, among the s bands, which pull its lower mark down to −12.6 eV, and can pull its centre too, which comes out at −4.55 eV, so neither is given as a value."]}, "run_times": {"this_property": ["Our DFT code, r²SCAN single point with density of states (24 atoms, 45 k-points, 490-point k-mesh for the density of states): 88 s on 16 vCPUs (Intel Xeon)."]}}